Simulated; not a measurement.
{"subject": "Diffusion of the Al vacancy, at charge -3, along the (10-14) twin boundary of Al2O3 (corundum)", "series": ["Vacancies, alone or with a guest, diffusing along the (10-14) twin boundary of Al2O3 (corundum), in which the moving element or its charge changes", "Diffusion of the Al vacancy, at charge -3, along grain boundaries of Al2O3 (corundum), in which the boundary changes"], "method": "Plane-wave PAW r²SCAN, at a cutoff of 540 eV, with no spin–orbit coupling, zero-point energy, tunnelling or entropy. The periodic cell has 240 sites and one defect, 8.5 Å from its images. Its size is fixed, as are the atoms at its second boundary, 15.6 Å away. The perfect crystal's cell has 270 sites, and meshes that are about as dense. A learned potential proposed the defect's forms and the hops between them, some of several atoms at once, within about 4.5 Å of the boundary. An optimiser of ours then relaxed on r²SCAN's forces the forms that might be lowest, and the forms and saddles of the lowest routes, aiming at 0.03 eV/Å, on 3 k-points and with a Gaussian smearing of 0.01 eV. Those runs had no spin. Each relaxed hop was traced from end to end, in steps that move no atom by more than about 0.7 Å, so a short one may have no points but its ends and its top. No frequencies were calculated. Each energy is a single point on 3 k-points, with a search for lower electronic states, extrapolated from a smearing of 0.01 eV. In the hybrids that search is the program's lighter one. The other methods are such single points on r²SCAN's deciding structures, on 3 k-points, scaled to their own volume of Al2O3: HSE06 (510 eV, lengths × 0.9986), DD-PBE0 (510 eV, lengths × 0.9956) and PBEsol (510 eV, lengths × 1.0026). Lengths, charges and moments are r²SCAN's. DD-PBE0 is a dielectric-dependent hybrid, whose share of exact exchange, 0.322, is one over r²SCAN's electronic permittivity of the host. The cell's charge is fixed, on a uniform background, with no correction for its images. Levels are means over the k-points, counted from the perfect crystal's valence edge. One with little share near the defect is the host's. The cell's charge bends the bands, and so shifts them by tenths of an eV or more. A route is a chain of hops that carries the defect on without end, at least partly along the named direction, and its migration barrier is its highest point over that defect's lowest form. Of the host's atoms only Al was sent from site to site, so forms and routes with antisites weren't sought, though any that turned up count. They could raise or lower the barrier. The clean boundary has the crystal's composition, and a strongly bound defect may mean that a real one doesn't. Each migration barrier counts from the lowest state in its own cell, so where the boundary binds the mover it can have a higher one than the crystal and still carry more.", "known_errors": "In random cases with a gap, a second search, twice as hard and on another potential, changed the easiest direction's value by 0.14 eV on average (10% of the mean value), and by over 0.1 eV in 2 of 12, and the other direction's by 0.05 eV on average (3% of the mean value), and by over 0.1 eV in 1 of 10. In tests, mostly of metals' grain boundaries, a new search in a cell of about twice the area changed the easiest direction's value by 0.15 eV on average (8% of the mean value), and by over 0.1 eV in 7 of 12, and the other direction's by 0.13 eV on average (6% of the mean value), and by over 0.1 eV in 3 of 11. One ordered boundary or interface at 0 K isn't a real one, which is more disordered and has many routes.", "lab_check": "This sort missed its lab check, of migration barriers in oxides. The mean error of r²SCAN was 2.69 eV for 6 measured activation energies, none in HfO₂ (75% of their size, with all of ours too low). Differences between movers in one oxide were off by 2.33 eV, or 166% of their measured size. A measured one can include the cost of forming the defect, which a migration barrier doesn't.", "clean_boundary": {"method": "r²SCAN", "crystal": "corundum", "disorientation_deg": 94.29, "energy_J_m2": 1.953, "excess_volume_A": 0.11, "roomiest_hole_radius_A": 1.94, "roomiest_hole_radius_in_the_bulk_A": 1.93, "repeat_in_coincidence_cells": 1, "found_by": "A search of 707 trials on interatomic potentials, ranked by the learned PET-MAD, varied the grains' slide, the boundary's number of atoms and its repeat, at the crystal's composition. r²SCAN relaxed the lowest candidates, and this is the lowest of those that ended soundly, or the simplest that ties with it.", "electron's_potential_in_the_upper_grain_over_the_lower_eV": 0.24}, "gap_of_the_perfect_crystal_eV": {"r²SCAN": 7.15, "HSE06": 8.17, "DD-PBE0": 9.82, "PBEsol": 6.04}, "doubts": ["Some of these results are doubtful; see the notes after them."], "in_the_perfect_crystal": [{"defect": "the Al vacancy", "searched": {"PET-MAD": {"starts": 5, "forms": 5, "paths": 151}, "r²SCAN": {"forms": 5, "paths": 2, "further_tops_looked_at": 1}}, "forms": [{"form": "A", "emptiest_Al_site_before_it_was_emptied": {"neighbours_A": {"O": [1.86, 1.86, 1.86, 1.97, 1.97, 1.97]}, "next_atom_beyond_those_A": 2.65, "Voronoi_volume_A3": 7.2}, "nearest_atom_to_that_site_now_A": 1.91, "host_atoms_well_off_their_sites": 1, "levels": {"r²SCAN": {"highest_filled": {"eV": 0.77, "share_near_the_defect": 0.37}, "lowest_empty": {"eV": 7.74, "share_near_the_defect": 0.02}}, "HSE06": {"highest_filled": {"eV": 0.69, "share_near_the_defect": 0.36}, "lowest_empty": {"eV": 8.77, "share_near_the_defect": 0.02}}}, "over_the_lowest_form_eV": {"r²SCAN": 0.0}}, {"form": "B", "emptiest_Al_site_before_it_was_emptied": {"neighbours_A": {"O": [1.86, 1.86, 1.86, 1.97, 1.97, 1.97]}, "next_atom_beyond_those_A": 2.65, "Voronoi_volume_A3": 7.2}, "nearest_atom_to_that_site_now_A": 2.01, "levels": {"r²SCAN": {"highest_filled": {"eV": 1.14, "share_near_the_defect": 0.76}, "lowest_empty": {"eV": 7.71, "share_near_the_defect": 0.02}}}, "over_the_lowest_form_eV": {"r²SCAN": 0.66}}, {"form": "C", "emptiest_Al_site_before_it_was_emptied": {"neighbours_A": {"O": [1.86, 1.86, 1.86, 1.97, 1.97, 1.97]}, "next_atom_beyond_those_A": 2.65, "Voronoi_volume_A3": 7.2}, "nearest_atom_to_that_site_now_A": 2.01, "host_atoms_well_off_their_sites": 1, "levels": {"r²SCAN": {"highest_filled": {"eV": 1.11, "share_near_the_defect": 0.75}, "lowest_empty": {"eV": 7.72, "share_near_the_defect": 0.03}}}, "over_the_lowest_form_eV": {"r²SCAN": 1.96}}, {"form": "D", "emptiest_Al_site_before_it_was_emptied": {"neighbours_A": {"O": [1.86, 1.86, 1.86, 1.97, 1.97, 1.97]}, "next_atom_beyond_those_A": 2.65, "Voronoi_volume_A3": 7.2}, "nearest_atom_to_that_site_now_A": 1.68, "host_atoms_well_off_their_sites": 1, "levels": {"r²SCAN": {"highest_filled": {"eV": 0.91, "share_near_the_defect": 0.46}, "lowest_empty": {"eV": 7.73, "share_near_the_defect": 0.05}}}, "over_the_lowest_form_eV": {"r²SCAN": 1.99}}, {"form": "E", "emptiest_Al_site_before_it_was_emptied": {"neighbours_A": {"O": [1.86, 1.86, 1.86, 1.97, 1.97, 1.97]}, "next_atom_beyond_those_A": 2.65, "Voronoi_volume_A3": 7.2}, "nearest_atom_to_that_site_now_A": 2.0, "host_atoms_well_off_their_sites": 1, "levels": {"r²SCAN": {"highest_filled": {"eV": 1.16, "share_near_the_defect": 0.56}, "lowest_empty": {"eV": 7.72, "share_near_the_defect": 0.03}}}, "over_the_lowest_form_eV": {"r²SCAN": 2.33}}], "main_hops": [{"hop": 1, "between_forms": ["B", "A"], "atoms_that_move_A": [["Al", 1.88]], "Al_at_the_top": {"neighbours_A": {"O": [1.73, 1.73, 1.73]}, "next_atom_beyond_those_A": 2.69, "Voronoi_volume_A3": 8.9, "Bader_charge_e": 2.58}, "levels": {"r²SCAN": {"highest_filled": {"eV": 0.84, "share_near_the_defect": 0.76}, "lowest_empty": {"eV": 7.72, "share_near_the_defect": 0.13}}}, "top_over_its_two_ends_eV": {"r²SCAN": [1.18, 1.84]}, "top_over_the_lowest_form_eV": {"r²SCAN": 1.84}}, {"hop": 2, "between_forms": ["B", "B"], "atoms_that_move_A": [["Al", 2.39]], "Al_at_the_top": {"neighbours_A": {"O": [1.65, 1.66, 1.84]}, "next_atom_beyond_those_A": 2.41, "Voronoi_volume_A3": 8.9, "Bader_charge_e": 2.58}, "levels": {"r²SCAN": {"highest_filled": {"eV": 0.91, "share_near_the_defect": 0.73}, "lowest_empty": {"eV": 7.72, "share_near_the_defect": 0.08}}, "HSE06": {"highest_filled": {"eV": 0.83, "share_near_the_defect": 0.71}, "lowest_empty": {"eV": 8.75, "share_near_the_defect": 0.08}}}, "top_over_its_two_ends_eV": {"r²SCAN": [1.54, 1.54]}, "top_over_the_lowest_form_eV": {"r²SCAN": 2.2}}], "lowest_route_in_any_direction": {"hops_in_a_repeat": 3, "repeat_A": 5.13, "highest_hop": 2, "migration_barrier_eV": {"r²SCAN": 2.2, "HSE06": 2.2, "DD-PBE0": 2.24, "PBEsol": 2.13}}}], "at_the_boundary": [{"defect": "the Al vacancy", "searched": {"PET-MAD": {"starts": 30, "forms": 18, "paths": 161}, "r²SCAN": {"forms": 17, "paths": 9, "further_tops_looked_at": 3}}, "forms": [{"form": "A", "emptiest_Al_site_before_it_was_emptied": {"height_A": 2.9, "neighbours_A": {"O": [1.84, 1.86, 1.92, 1.97, 1.97, 2.01]}, "next_atom_beyond_those_A": 2.67, "Voronoi_volume_A3": 7.3}, "nearest_atom_to_that_site_now_A": 1.89, "host_atoms_well_off_their_sites": 1, "levels": {"r²SCAN": {"highest_filled": {"eV": 1.74, "share_near_the_defect": 0.03}, "lowest_empty": {"eV": 6.21, "share_near_the_defect": 0.0}}, "HSE06": {"highest_filled": {"eV": 1.65, "share_near_the_defect": 0.03}, "lowest_empty": {"eV": 7.21, "share_near_the_defect": 0.0}}}, "over_the_lowest_form_eV": {"r²SCAN": 0.0}}, {"form": "B", "emptiest_Al_site_before_it_was_emptied": {"height_A": 0.16, "neighbours_A": {"O": [1.83, 1.91, 1.95, 1.96, 1.97, 2.01]}, "next_atom_beyond_those_A": 2.68, "Voronoi_volume_A3": 7.8}, "nearest_atom_to_that_site_now_A": 1.94, "levels": {"r²SCAN": {"highest_filled": {"eV": 2.37, "share_near_the_defect": 0.73}, "lowest_empty": {"eV": 6.21, "share_near_the_defect": 0.0}}}, "over_the_lowest_form_eV": {"r²SCAN": 0.72}}, {"form": "C", "emptiest_Al_site_before_it_was_emptied": {"height_A": 0.43, "neighbours_A": {"O": [1.82, 1.83, 1.95, 1.97, 2.01, 2.13]}, "next_atom_beyond_those_A": 2.69, "Voronoi_volume_A3": 8.1}, "nearest_atom_to_that_site_now_A": 1.95, "levels": {"r²SCAN": {"highest_filled": {"eV": 2.39, "share_near_the_defect": 0.77}, "lowest_empty": {"eV": 6.17, "share_near_the_defect": 0.0}}}, "over_the_lowest_form_eV": {"r²SCAN": 0.77}}, {"form": "D", "emptiest_Al_site_before_it_was_emptied": {"height_A": 2.9, "neighbours_A": {"O": [1.84, 1.86, 1.92, 1.97, 1.97, 2.01]}, "next_atom_beyond_those_A": 2.67, "Voronoi_volume_A3": 7.3}, "nearest_atom_to_that_site_now_A": 1.93, "levels": {"r²SCAN": {"highest_filled": {"eV": 2.03, "share_near_the_defect": 0.54}, "lowest_empty": {"eV": 6.19, "share_near_the_defect": 0.0}}}, "over_the_lowest_form_eV": {"r²SCAN": 0.84}}, {"form": "E", "emptiest_Al_site_before_it_was_emptied": {"height_A": 0.16, "neighbours_A": {"O": [1.83, 1.91, 1.95, 1.96, 1.97, 2.01]}, "next_atom_beyond_those_A": 2.68, "Voronoi_volume_A3": 7.8}, "nearest_atom_to_that_site_now_A": 1.97, "host_atoms_well_off_their_sites": 1, "levels": {"r²SCAN": {"highest_filled": {"eV": 2.03, "share_near_the_defect": 0.33}, "lowest_empty": {"eV": 6.15, "share_near_the_defect": 0.0}}}, "over_the_lowest_form_eV": {"r²SCAN": 1.03}}, {"form": "F", "emptiest_Al_site_before_it_was_emptied": {"height_A": 0.43, "neighbours_A": {"O": [1.82, 1.83, 1.95, 1.97, 2.01, 2.13]}, "next_atom_beyond_those_A": 2.69, "Voronoi_volume_A3": 8.1}, "nearest_atom_to_that_site_now_A": 1.57, "host_atoms_well_off_their_sites": 1, "levels": {"r²SCAN": {"highest_filled": {"eV": 2.26, "share_near_the_defect": 0.08}, "lowest_empty": {"eV": 6.19, "share_near_the_defect": 0.0}}}, "over_the_lowest_form_eV": {"r²SCAN": 1.11}}, {"form": "G", "emptiest_Al_site_before_it_was_emptied": {"height_A": 2.52, "neighbours_A": {"O": [1.82, 1.82, 1.85, 1.86, 1.98, 2.08]}, "next_atom_beyond_those_A": 2.69, "Voronoi_volume_A3": 7.0}, "nearest_atom_to_that_site_now_A": 1.85, "levels": {"r²SCAN": {"highest_filled": {"eV": 2.12, "share_near_the_defect": 0.68}, "lowest_empty": {"eV": 6.22, "share_near_the_defect": 0.0}}}, "over_the_lowest_form_eV": {"r²SCAN": 1.18}}, {"form": "H", "emptiest_Al_site_before_it_was_emptied": {"height_A": 0.16, "neighbours_A": {"O": [1.83, 1.91, 1.95, 1.96, 1.97, 2.01]}, "next_atom_beyond_those_A": 2.68, "Voronoi_volume_A3": 7.8}, "nearest_atom_to_that_site_now_A": 1.76, "host_atoms_well_off_their_sites": 1, "levels": {"r²SCAN": {"highest_filled": {"eV": 2.2, "share_near_the_defect": 0.65}, "lowest_empty": {"eV": 6.2, "share_near_the_defect": 0.0}}}, "over_the_lowest_form_eV": {"r²SCAN": 1.31}}, {"form": "I", "emptiest_Al_site_before_it_was_emptied": {"height_A": 0.43, "neighbours_A": {"O": [1.82, 1.83, 1.95, 1.97, 2.01, 2.13]}, "next_atom_beyond_those_A": 2.69, "Voronoi_volume_A3": 8.1}, "nearest_atom_to_that_site_now_A": 1.87, "host_atoms_well_off_their_sites": 1, "levels": {"r²SCAN": {"highest_filled": {"eV": 2.1, "share_near_the_defect": 0.26}, "lowest_empty": {"eV": 6.16, "share_near_the_defect": 0.0}}}, "over_the_lowest_form_eV": {"r²SCAN": 1.5}}, {"form": "J", "emptiest_Al_site_before_it_was_emptied": {"height_A": 0.43, "neighbours_A": {"O": [1.82, 1.83, 1.95, 1.97, 2.01, 2.13]}, "next_atom_beyond_those_A": 2.69, "Voronoi_volume_A3": 8.1}, "nearest_atom_to_that_site_now_A": 1.69, "host_atoms_well_off_their_sites": 1, "levels": {"r²SCAN": {"highest_filled": {"eV": 2.18, "share_near_the_defect": 0.63}, "lowest_empty": {"eV": 6.17, "share_near_the_defect": 0.0}}}, "over_the_lowest_form_eV": {"r²SCAN": 1.58}}], "main_hops": [{"hop": 1, "between_forms": ["B", "F"], "atoms_that_move_A": [["Al", 1.35]], "Al_at_the_top": {"height_A": 0.17, "neighbours_A": {"O": [1.67, 1.71, 1.81]}, "next_atom_beyond_those_A": 2.31, "Voronoi_volume_A3": 9.2, "Bader_charge_e": 2.57}, "levels": {"r²SCAN": {"highest_filled": {"eV": 2.22, "share_near_the_defect": 0.65}, "lowest_empty": {"eV": 6.19, "share_near_the_defect": 0.0}}}, "top_over_its_two_ends_eV": {"r²SCAN": [0.77, 0.38]}, "top_over_the_lowest_form_eV": {"r²SCAN": 1.49}}, {"hop": 2, "between_forms": ["F", "C"], "atoms_that_move_A": [["Al", 1.46]], "Al_at_the_top": {"height_A": 0.2, "neighbours_A": {"O": [1.68, 1.79, 1.8]}, "next_atom_beyond_those_A": 2.17, "Voronoi_volume_A3": 8.6, "Bader_charge_e": 2.58}, "levels": {"r²SCAN": {"highest_filled": {"eV": 2.17, "share_near_the_defect": 0.67}, "lowest_empty": {"eV": 6.18, "share_near_the_defect": 0.0}}}, "top_over_its_two_ends_eV": {"r²SCAN": [0.39, 0.73]}, "top_over_the_lowest_form_eV": {"r²SCAN": 1.5}}, {"hop": 3, "between_forms": ["I", "H"], "atoms_that_move_A": [["Al", 0.7]], "Al_at_the_top": {"height_A": 0.23, "neighbours_A": {"O": [1.69, 1.81, 1.82]}, "next_atom_beyond_those_A": 2.14, "Voronoi_volume_A3": 9.3, "Bader_charge_e": 2.57}, "levels": {"r²SCAN": {"highest_filled": {"eV": 2.1, "share_near_the_defect": 0.58}, "lowest_empty": {"eV": 6.15, "share_near_the_defect": 0.0}}}, "top_over_its_two_ends_eV": {"r²SCAN": [0.02, 0.21]}, "top_over_the_lowest_form_eV": {"r²SCAN": 1.52}}, {"hop": 4, "between_forms": ["B", "H"], "atoms_that_move_A": [["Al", 1.47]], "Al_at_the_top": {"height_A": 0.44, "neighbours_A": {"O": [1.68, 1.74, 1.86]}, "next_atom_beyond_those_A": 2.19, "Voronoi_volume_A3": 9.6, "Bader_charge_e": 2.57}, "levels": {"r²SCAN": {"highest_filled": {"eV": 2.33, "share_near_the_defect": 0.74}, "lowest_empty": {"eV": 6.21, "share_near_the_defect": 0.0}}}, "top_over_its_two_ends_eV": {"r²SCAN": [0.84, 0.25]}, "top_over_the_lowest_form_eV": {"r²SCAN": 1.56}}, {"hop": 5, "between_forms": ["I", "C"], "atoms_that_move_A": [["Al", 1.2]], "Al_at_the_top": {"height_A": 0.06, "neighbours_A": {"O": [1.74, 1.8, 1.95]}, "next_atom_beyond_those_A": 2.18, "Voronoi_volume_A3": 9.1, "Bader_charge_e": 2.57}, "levels": {"r²SCAN": {"highest_filled": {"eV": 2.06, "share_near_the_defect": 0.75}, "lowest_empty": {"eV": 6.16, "share_near_the_defect": 0.0}}, "HSE06": {"highest_filled": {"eV": 1.98, "share_near_the_defect": 0.74}, "lowest_empty": {"eV": 7.16, "share_near_the_defect": 0.0}}}, "top_over_its_two_ends_eV": {"r²SCAN": [0.23, 0.96]}, "top_over_the_lowest_form_eV": {"r²SCAN": 1.73}}, {"hop": 6, "between_forms": ["C", "J"], "atoms_that_move_A": [["Al", 1.43]], "Al_at_the_top": {"height_A": 0.5, "neighbours_A": {"O": [1.66, 1.66, 1.76]}, "next_atom_beyond_those_A": 2.32, "Voronoi_volume_A3": 9.5, "Bader_charge_e": 2.57}, "levels": {"r²SCAN": {"highest_filled": {"eV": 2.28, "share_near_the_defect": 0.78}, "lowest_empty": {"eV": 6.22, "share_near_the_defect": 0.0}}}, "top_over_its_two_ends_eV": {"r²SCAN": [1.08, 0.27]}, "top_over_the_lowest_form_eV": {"r²SCAN": 1.84}}, {"hop": 7, "between_forms": ["J", "B"], "atoms_that_move_A": [["Al", 1.54]], "Al_at_the_top": {"height_A": 0.78, "neighbours_A": {"O": [1.65, 1.68, 1.78]}, "next_atom_beyond_those_A": 2.24, "Voronoi_volume_A3": 9.1, "Bader_charge_e": 2.58}, "levels": {"r²SCAN": {"highest_filled": {"eV": 2.07, "share_near_the_defect": 0.7}, "lowest_empty": {"eV": 6.18, "share_near_the_defect": 0.0}}, "HSE06": {"highest_filled": {"eV": 1.99, "share_near_the_defect": 0.69}, "lowest_empty": {"eV": 7.18, "share_near_the_defect": 0.0}}}, "top_over_its_two_ends_eV": {"r²SCAN": [0.55, 1.41]}, "top_over_the_lowest_form_eV": {"r²SCAN": 2.13}}], "lowest_route_along_[-12-10]": {"hops_in_a_repeat": 5, "repeat_A": {"[-12-10]": 4.76, "[-2021]": 0.0}, "highest_hop": 5, "migration_barrier_eV": {"r²SCAN": 1.73, "HSE06": 1.73, "DD-PBE0": 1.77, "PBEsol": 1.66}}, "lowest_route_along_[-2021]": {"hops_in_a_repeat": 8, "repeat_A": {"[-12-10]": 0.0, "[-2021]": 7.0}, "highest_hop": 7, "migration_barrier_eV": {"r²SCAN": 2.13, "HSE06": 2.12, "DD-PBE0": 2.18, "PBEsol": 2.19}}}], "result": {"in the perfect crystal": {"migration_barrier_eV": {"r²SCAN": 2.2, "HSE06": 2.2, "DD-PBE0": 2.24, "PBEsol": 2.13}}, "along [-12-10]": {"migration_barrier_eV": {"r²SCAN": 1.73, "HSE06": 1.73, "DD-PBE0": 1.77, "PBEsol": 1.66}}, "along [-2021]": {"migration_barrier_eV": {"r²SCAN": 2.13, "HSE06": 2.12, "DD-PBE0": 2.18, "PBEsol": 2.19}}, "easiest_direction_less_the_perfect_crystal_eV": {"r²SCAN": -0.47, "HSE06": -0.46, "DD-PBE0": -0.47, "PBEsol": -0.46}, "agreement": "The methods agree on the sign. In r²SCAN, HSE06, DD-PBE0 and PBEsol the migration barrier is lower along the boundary. They span 0.01 eV, or 2% of the largest. A charged cell gives no segregation energy, so this doesn't say whether the boundary carries more or less than the crystal. A barrier can be higher only because the defect is bound.", "log10_rates": {"about": "The common logarithm of (kT/h) exp(−E/kT), per second, with that migration barrier as E. The prefactor is assumed, and entropies and correlation are left out, so it may be off by a few powers of ten. It's for a defect that is already there.", "at_400_C": {"easiest direction": {"r²SCAN": 0.2, "HSE06": 0.2, "DD-PBE0": -0.1, "PBEsol": 0.7, "spread": 0.8}, "perfect crystal": {"r²SCAN": -3.3, "HSE06": -3.3, "DD-PBE0": -3.6, "PBEsol": -2.8, "spread": 0.8}}, "at_1000_C": {"easiest direction": {"r²SCAN": 6.6, "HSE06": 6.6, "DD-PBE0": 6.4, "PBEsol": 6.9, "spread": 0.5}, "perfect crystal": {"r²SCAN": 4.7, "HSE06": 4.7, "DD-PBE0": 4.6, "PBEsol": 5.0, "spread": 0.4}}}}, "structures": {"of": "the Al vacancy, at the boundary, relaxed in r²SCAN", "cell_A": [[4.7595, 6.9977, 0.0], [-4.7595, 6.9977, 0.0], [0.0, -3.3364, 30.8349]], "boundary_at_z_A": 15.42, "symbols": "O O O O O O O O O O O O O O O O O O O O Al Al Al Al Al Al Al Al O O O O O O O O O O O O O O O O O O O O O O O O O O O O O O O O O O O O O O O O O O O O O O O O O O O O O O O O O O O O O O O O O O O O O O O O O O O O O O O O O O O O O O O O O O O O O O O O O O O O O O O O O O O O O O O O O O O O O O O O O O O O Al Al Al Al Al Al Al Al Al Al Al Al Al Al Al Al Al Al Al Al Al Al Al Al Al Al Al Al Al Al Al Al Al Al Al Al Al Al Al Al Al Al Al Al Al Al Al Al Al Al Al Al Al Al Al Al Al Al Al Al Al Al Al Al Al Al Al Al Al Al Al Al Al Al Al Al Al Al Al Al Al Al Al Al Al Al Al", "lowest_form_A": [[2.9, 0.32, 0.64], [4.24, 3.82, 0.64], [2.08, 2.87, 1.11], [0.3, 6.37, 1.11], [1.92, 0.15, 28.7], [0.46, 3.65, 28.7], [2.64, -2.22, 29.34], [4.5, 1.28, 29.34], [1.94, 2.03, 30.24], [0.44, -1.47, 30.24], [2.9, 7.32, 0.64], [4.24, 10.82, 0.64], [2.08, 9.86, 1.11], [0.3, 13.36, 1.11], [1.92, 7.15, 28.7], [0.46, 10.65, 28.7], [2.64, 4.78, 29.34], [4.5, 8.28, 29.34], [1.94, 9.03, 30.24], [0.44, 5.53, 30.24], [3.57, 1.97, 0.23], [3.57, 5.47, 0.23], [1.02, 0.33, 30.48], [1.36, -3.17, 30.48], [3.57, 8.96, 0.23], [3.57, 12.46, 0.23], [1.02, 7.33, 30.48], [1.36, 3.83, 30.48], [4.3, 1.84, 2.04], [2.84, 5.34, 2.04], [0.48, 4.1, 3.0], [1.9, 0.6, 2.99], [4.5, -0.41, 3.76], [2.64, 3.08, 3.76], [0.45, 2.12, 4.54], [1.92, 5.61, 4.54], [2.85, 0.86, 5.51], [4.29, 4.35, 5.51], [0.26, -0.14, 6.31], [2.11, 3.36, 6.3], [4.29, 2.37, 7.09], [2.83, 5.87, 7.08], [0.46, 4.62, 8.04], [1.88, 1.11, 8.0], [4.51, 0.12, 8.85], [2.63, 3.61, 8.86], [1.9, -0.87, 9.62], [0.44, 2.63, 9.61], [4.28, 4.9, 10.62], [2.79, 1.36, 10.48], [0.29, 0.45, 11.46], [2.09, 3.9, 11.39], [4.25, 2.95, 12.26], [2.82, -0.74, 12.15], [0.41, 5.2, 13.17], [1.93, 1.74, 13.29], [2.65, 4.1, 13.92], [4.47, 0.73, 14.32], [1.84, -0.38, 14.59], [0.5, 3.25, 14.62], [2.76, 1.62, 15.8], [4.31, 5.32, 15.78], [2.15, -1.04, 16.8], [0.26, 2.4, 16.74], [2.83, 3.49, 17.57], [4.31, 0.03, 17.43], [1.94, 1.24, 18.46], [0.43, 4.73, 18.46], [4.52, 2.24, 19.24], [2.66, -1.27, 19.28], [0.46, -0.27, 20.02], [1.91, 3.22, 20.07], [4.31, 4.48, 21.01], [2.84, 0.98, 21.02], [0.27, 1.96, 21.79], [2.11, -1.53, 21.79], [2.85, 2.96, 22.58], [4.3, -0.53, 22.58], [1.93, 0.72, 23.56], [0.46, 4.21, 23.56], [4.49, 1.71, 24.33], [2.66, -1.79, 24.33], [0.46, -0.8, 25.12], [1.92, 2.7, 25.12], [4.31, 3.95, 26.12], [2.83, 0.45, 26.12], [0.27, 1.44, 26.85], [2.11, -2.06, 26.85], [2.82, 2.44, 27.67], [4.32, -1.06, 27.67], [4.3, 8.84, 2.04], [2.84, 12.33, 2.04], [0.48, 11.1, 3.0], [1.9, 7.6, 3.0], [4.5, 6.58, 3.76], [2.64, 10.08, 3.76], [0.45, 9.11, 4.54], [1.92, 12.61, 4.54], [2.84, 7.86, 5.51], [4.29, 11.35, 5.51], [0.26, 6.86, 6.3], [2.1, 10.36, 6.31], [4.29, 9.37, 7.08], [2.84, 12.86, 7.08], [0.45, 11.61, 8.06], [1.91, 8.13, 8.05], [4.49, 7.12, 8.86], [2.63, 10.62, 8.86], [1.95, 6.12, 9.59], [0.45, 9.64, 9.66], [4.3, 11.86, 10.6], [2.86, 8.38, 10.59], [0.34, 7.35, 11.35], [2.11, 10.84, 11.41], [4.27, 9.89, 12.21], [2.85, 6.43, 12.17], [0.46, 12.21, 13.1], [1.91, 8.66, 13.15], [2.62, 11.09, 14.12], [4.44, 7.7, 14.14], [1.88, 6.66, 14.55], [0.41, 10.16, 14.53], [2.83, 8.65, 15.85], [4.31, 12.16, 15.84], [2.09, 5.87, 16.72], [0.41, 9.29, 16.76], [2.86, 10.54, 17.41], [4.28, 7.04, 17.45], [1.98, 8.22, 18.49], [0.46, 11.73, 18.42], [4.49, 9.24, 19.26], [2.64, 5.72, 19.23], [0.46, 6.72, 20.03], [1.94, 10.23, 20.02], [4.32, 11.48, 21.03], [2.84, 7.98, 21.02], [0.28, 8.97, 21.78], [2.12, 5.47, 21.79], [2.85, 9.96, 22.58], [4.3, 6.46, 22.58], [1.93, 7.71, 23.56], [0.46, 11.21, 23.56], [4.49, 8.7, 24.33], [2.66, 5.2, 24.33], [0.46, 6.2, 25.12], [1.93, 9.7, 25.12], [4.31, 10.95, 26.12], [2.83, 7.45, 26.12], [0.27, 8.44, 26.85], [2.11, 4.94, 26.85], [2.82, 9.44, 27.67], [4.32, 5.94, 27.67], [3.56, 0.16, 2.33], [3.57, 3.66, 2.33], [1.18, 2.3, 2.73], [1.19, 5.8, 2.73], [1.19, 0.43, 4.84], [1.18, 3.93, 4.84], [3.57, 2.55, 5.32], [3.57, 6.04, 5.32], [3.56, 0.69, 7.42], [3.55, 4.19, 7.41], [1.19, -0.69, 7.87], [1.19, 2.81, 7.86], [1.18, 4.47, 9.92], [1.18, 0.94, 9.92], [3.58, -0.32, 10.56], [3.54, 2.96, 10.5], [3.58, 4.78, 12.45], [3.54, 2.37, 14.0], [1.37, -0.08, 12.88], [1.16, 3.4, 12.89], [1.22, 5.03, 14.99], [1.1, 1.57, 15.06], [3.34, -0.19, 15.6], [3.59, 1.82, 17.54], [3.56, -1.75, 17.72], [1.15, -0.43, 18.13], [1.21, 3.04, 18.16], [1.2, 1.42, 20.22], [1.2, -2.07, 20.21], [3.58, 2.8, 20.67], [3.58, -0.7, 20.72], [3.58, 1.17, 22.78], [3.57, -2.34, 22.79], [1.2, 2.53, 23.25], [1.19, -0.97, 23.26], [1.19, 0.89, 25.33], [1.2, -2.61, 25.33], [3.57, 2.27, 25.82], [3.57, -1.23, 25.82], [3.58, -2.86, 27.91], [3.56, 0.64, 27.91], [1.18, 1.97, 28.37], [1.2, -1.53, 28.37], [3.56, 7.16, 2.33], [3.57, 10.66, 2.33], [1.18, 9.3, 2.73], [1.19, 12.8, 2.73], [1.19, 7.43, 4.83], [1.18, 10.93, 4.84], [3.56, 9.55, 5.32], [3.57, 13.05, 5.32], [3.56, 7.69, 7.39], [3.56, 11.19, 7.4], [1.18, 6.32, 7.86], [1.18, 9.82, 7.87], [1.17, 11.46, 9.95], [1.2, 7.95, 9.93], [3.56, 6.59, 10.41], [3.57, 10.08, 10.4], [3.55, 11.69, 12.52], [3.57, 8.18, 12.54], [1.07, 6.95, 12.92], [1.19, 10.3, 12.88], [0.99, 12.0, 14.85], [1.13, 8.62, 15.19], [3.7, 10.39, 15.58], [3.39, 6.86, 15.52], [3.59, 8.7, 17.7], [3.58, 5.11, 17.53], [1.2, 6.54, 18.14], [1.22, 10.04, 18.14], [1.19, 8.42, 20.22], [1.2, 4.92, 20.22], [3.58, 9.8, 20.72], [3.56, 6.3, 20.67], [3.58, 8.15, 22.78], [3.58, 4.66, 22.77], [1.2, 9.53, 23.26], [1.2, 6.03, 23.26], [1.19, 7.89, 25.33], [1.2, 4.39, 25.33], [3.58, 9.26, 25.82], [3.57, 5.77, 25.82], [3.58, 4.14, 27.91], [3.56, 7.64, 27.91], [1.18, 8.97, 28.37], [1.2, 5.47, 28.37]], "top_of_the_easiest_route_A": [[2.9, 0.32, 0.64], [4.24, 3.82, 0.64], [2.08, 2.87, 1.11], [0.3, 6.37, 1.11], [1.92, 0.15, 28.7], [0.46, 3.65, 28.7], [2.64, -2.22, 29.34], [4.5, 1.28, 29.34], [1.94, 2.03, 30.24], [0.44, -1.47, 30.24], [2.9, 7.32, 0.64], [4.24, 10.82, 0.64], [2.08, 9.86, 1.11], [0.3, 13.36, 1.11], [1.92, 7.15, 28.7], [0.46, 10.65, 28.7], [2.64, 4.78, 29.34], [4.5, 8.28, 29.34], [1.94, 9.03, 30.24], [0.44, 5.53, 30.24], [3.57, 1.97, 0.23], [3.57, 5.47, 0.23], [1.02, 0.33, 30.48], [1.36, -3.17, 30.48], [3.57, 8.96, 0.23], [3.57, 12.46, 0.23], [1.02, 7.33, 30.48], [1.36, 3.83, 30.48], [4.3, 1.84, 2.04], [2.85, 5.34, 2.04], [0.49, 4.11, 2.99], [1.91, 0.61, 2.99], [4.51, -0.41, 3.75], [2.65, 3.09, 3.76], [0.47, 2.12, 4.54], [1.94, 5.62, 4.54], [2.87, 0.86, 5.5], [4.31, 4.36, 5.5], [0.29, -0.14, 6.29], [2.14, 3.36, 6.29], [4.33, 2.37, 7.07], [2.87, 5.87, 7.07], [0.5, 4.62, 8.03], [1.94, 1.12, 8.02], [4.54, 0.12, 8.83], [2.68, 3.62, 8.83], [1.96, -0.87, 9.6], [0.5, 2.63, 9.61], [4.34, 4.87, 10.55], [2.9, 1.36, 10.52], [0.3, 0.4, 11.38], [2.16, 3.89, 11.38], [4.36, 2.86, 12.1], [2.9, -0.6, 12.13], [0.48, 5.2, 13.17], [2.01, 1.66, 13.04], [2.8, 4.14, 13.9], [4.51, 0.65, 14.07], [1.94, -0.62, 14.48], [0.86, 3.39, 14.8], [2.88, 1.47, 15.92], [4.24, 5.31, 15.75], [2.06, -1.06, 16.81], [0.11, 2.58, 16.88], [2.8, 3.5, 17.26], [4.25, -0.06, 17.56], [1.89, 1.27, 18.47], [0.38, 4.72, 18.53], [4.44, 2.24, 19.23], [2.59, -1.28, 19.3], [0.41, -0.27, 20.02], [1.9, 3.23, 20.02], [4.27, 4.48, 21.02], [2.8, 0.98, 21.03], [0.24, 1.96, 21.81], [2.07, -1.53, 21.81], [2.81, 2.97, 22.59], [4.26, -0.53, 22.6], [1.9, 0.71, 23.58], [0.43, 4.21, 23.58], [4.47, 1.71, 24.34], [2.63, -1.8, 24.34], [0.44, -0.8, 25.12], [1.9, 2.7, 25.13], [4.3, 3.95, 26.12], [2.82, 0.45, 26.12], [0.26, 1.44, 26.86], [2.1, -2.06, 26.86], [2.82, 2.44, 27.67], [4.31, -1.06, 27.67], [4.3, 8.84, 2.04], [2.85, 12.33, 2.04], [0.49, 11.1, 2.99], [1.91, 7.6, 2.99], [4.51, 6.58, 3.75], [2.65, 10.09, 3.76], [0.47, 9.11, 4.54], [1.94, 12.61, 4.54], [2.87, 7.86, 5.5], [4.31, 11.36, 5.5], [0.29, 6.86, 6.29], [2.14, 10.36, 6.29], [4.33, 9.37, 7.07], [2.87, 12.87, 7.07], [0.5, 11.62, 8.03], [1.95, 8.12, 8.03], [4.53, 7.12, 8.83], [2.69, 10.62, 8.84], [1.96, 6.14, 9.59], [0.51, 9.63, 9.6], [4.35, 11.87, 10.57], [2.9, 8.4, 10.56], [0.31, 7.39, 11.38], [2.18, 10.89, 11.39], [4.38, 9.9, 12.2], [2.86, 6.38, 12.11], [0.51, 12.12, 13.04], [1.94, 8.63, 13.05], [2.78, 10.96, 14.03], [4.44, 7.58, 13.93], [1.92, 6.73, 14.61], [0.49, 10.19, 14.59], [2.86, 8.7, 15.78], [4.2, 12.17, 15.84], [1.96, 5.83, 16.74], [0.38, 9.2, 16.77], [2.72, 10.53, 17.54], [4.21, 7.08, 17.41], [1.92, 8.2, 18.52], [0.35, 11.74, 18.42], [4.44, 9.21, 19.32], [2.61, 5.71, 19.23], [0.43, 6.72, 20.08], [1.85, 10.22, 20.07], [4.27, 11.47, 21.06], [2.79, 7.97, 21.05], [0.23, 8.96, 21.79], [2.08, 5.46, 21.79], [2.81, 9.96, 22.6], [4.27, 6.46, 22.59], [1.9, 7.71, 23.57], [0.43, 11.21, 23.57], [4.47, 8.7, 24.34], [2.63, 5.2, 24.33], [0.44, 6.2, 25.13], [1.9, 9.69, 25.13], [4.3, 10.95, 26.13], [2.82, 7.45, 26.12], [0.26, 8.44, 26.86], [2.1, 4.94, 26.86], [2.82, 9.44, 27.67], [4.31, 5.94, 27.67], [3.58, 0.16, 2.32], [3.58, 3.66, 2.33], [1.2, 2.3, 2.72], [1.2, 5.8, 2.72], [1.22, 0.44, 4.82], [1.21, 3.93, 4.82], [3.59, 2.55, 5.3], [3.59, 6.05, 5.3], [3.6, 0.69, 7.38], [3.6, 4.19, 7.38], [1.22, -0.69, 7.85], [1.22, 2.81, 7.85], [1.24, 4.46, 9.94], [1.24, 0.96, 9.94], [3.61, -0.43, 10.41], [3.6, 3.04, 10.39], [3.64, 4.71, 12.42], [3.63, 1.19, 12.52], [1.2, -0.03, 13.01], [1.29, 3.32, 13.0], [1.09, 5.22, 15.1], [2.95, 3.11, 15.36], [3.19, -0.23, 15.58], [3.59, 1.64, 17.62], [3.48, -1.81, 17.73], [1.09, -0.39, 18.12], [1.18, 3.07, 18.15], [1.14, 1.43, 20.23], [1.15, -2.07, 20.21], [3.54, 2.8, 20.7], [3.52, -0.7, 20.72], [3.54, 1.16, 22.79], [3.54, -2.34, 22.8], [1.16, 2.53, 23.27], [1.16, -0.96, 23.26], [1.17, 0.89, 25.34], [1.18, -2.61, 25.34], [3.55, 2.27, 25.82], [3.55, -1.23, 25.82], [3.57, -2.86, 27.91], [3.56, 0.64, 27.91], [1.17, 1.97, 28.36], [1.2, -1.53, 28.36], [3.58, 7.16, 2.32], [3.58, 10.66, 2.33], [1.2, 9.3, 2.72], [1.2, 12.8, 2.72], [1.21, 7.43, 4.82], [1.21, 10.93, 4.82], [3.59, 9.55, 5.3], [3.59, 13.04, 5.3], [3.6, 7.69, 7.38], [3.6, 11.19, 7.38], [1.22, 6.31, 7.84], [1.23, 9.82, 7.85], [1.24, 11.45, 9.94], [1.24, 7.96, 9.93], [3.62, 6.58, 10.39], [3.63, 10.09, 10.42], [3.6, 11.72, 12.57], [3.6, 8.21, 12.48], [1.23, 6.88, 12.92], [1.24, 10.3, 12.9], [1.0, 11.94, 14.88], [1.1, 8.6, 15.14], [3.91, 10.28, 15.5], [3.56, 7.01, 15.41], [3.51, 8.78, 17.72], [3.52, 5.23, 17.52], [1.14, 6.52, 18.18], [1.12, 10.05, 18.14], [1.16, 8.41, 20.23], [1.15, 4.91, 20.24], [3.52, 9.8, 20.73], [3.52, 6.29, 20.68], [3.55, 8.14, 22.79], [3.54, 4.66, 22.78], [1.16, 9.53, 23.26], [1.16, 6.03, 23.26], [1.17, 7.89, 25.34], [1.18, 4.39, 25.34], [3.55, 9.27, 25.82], [3.55, 5.77, 25.82], [3.57, 4.14, 27.91], [3.56, 7.64, 27.91], [1.17, 8.97, 28.36], [1.2, 5.47, 28.36]]}, "notes_on_the_results": {"doubts": ["For the Al vacancy, at the boundary: the two grains differ in potential, which draws its charge to one side, and which a real boundary's space charge would partly screen."]}, "run_times": ["search for forms and paths on the learned potential PET-MAD (239 atoms): 5,396 s on 16 vCPUs (AMD EPYC).", "r²SCAN relaxations of forms, paths and saddles in the DFT code, 38 runs (239 to 269 atoms): 190 to 995 s each on 8 vCPUs (AMD EPYC).", "search for forms and paths on the learned potential PET-MAD, 9 runs (239 to 269 atoms): 2 to 8,273 s each on 8 vCPUs (AMD EPYC, Intel Xeon).", "r²SCAN single point, with a search for lower electronic states, in the DFT code, 26 runs (239 to 270 atoms): 257 to 582 s each on 8 vCPUs (AMD EPYC, Intel Xeon).", "HSE06 stresses of the perfect crystal, for its lattice, in the DFT code (10 atoms): 20 s on 16 vCPUs (AMD EPYC).", "HSE06 single point, with a search for lower electronic states, in the DFT code, 6 runs (239 to 270 atoms): 27 to 34 s each on one H200.", "r²SCAN electronic permittivity of the perfect crystal (10 atoms): 19 s on 16 vCPUs (AMD EPYC).", "DD-PBE0 stresses of the perfect crystal, for its lattice, in the DFT code (10 atoms): 20 s on 16 vCPUs (AMD EPYC).", "DD-PBE0 single point, with a search for lower electronic states, in the DFT code, 5 runs (239 to 270 atoms): 36 to 42 s each on one H200.", "DD-PBE0 single point, with a search for lower electronic states, in the DFT code, 2 runs (239 to 269 atoms): 38 to 45 s each on one H100.", "PBEsol stresses of the perfect crystal, for its lattice, in the DFT code (10 atoms): 5 s on 16 vCPUs (AMD EPYC).", "PBEsol single point, with a search for lower electronic states, in the DFT code, 7 runs (239 to 270 atoms): 216 to 350 s each on 8 vCPUs (AMD EPYC, Intel Xeon).", "r²SCAN band edges of the perfect crystal (10 atoms): 4 s on 16 vCPUs (AMD EPYC).", "HSE06 band edges of the perfect crystal (10 atoms): 11 s on 16 vCPUs (AMD EPYC).", "DD-PBE0 band edges of the perfect crystal (10 atoms): 11 s on 16 vCPUs (AMD EPYC).", "PBEsol band edges of the perfect crystal (10 atoms): 4 s on 16 vCPUs (AMD EPYC).", "HSE06 single point, with a search for lower electronic states, in the DFT code (269 atoms): 30 s on one H100."]}